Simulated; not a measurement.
{"formula": "FrClO4", "space_group": "Pnma", "property": "orbital make-up of the electronic states", "method": {"name": "r²SCAN, with Löwdin's projections of the states", "program": "our DFT code", "known_error": "In our tests on 61 crystals, our DFT code and VASP agreed within 0.05 eV on a centre and 1 point on a share nine times in ten, but another choice of orbitals often changes a share by 10 to 60% of itself, and typically moves a centre by 0.1 eV, or by 0.3 for an early metal's d and 0.7 for a metal's p."}, "notes": ["Our DFT code projects the states on free atoms' orbitals, made orthogonal by Löwdin's method, and our own script averages over energy, so counts and shares are approximate.", "A shell's centre is the mean energy of the middle 80% of its filled states, over all its element's atoms, and its marks are the means around their 10% and 90% points. Its count includes its share of the bonds, so a formally empty shell has one too.", "What a shell has below the lowest energy that is counted, as in the 2s bands of N, O and F, is left out, so its count can be short.", "Energies are from the valence-band top, and states are counted down to −12 eV. A shell may have gaps between its marks, so its centre is a mean and needn't be a level. Weight in a distant band can pull a mark far out, and the centre too.", "The shares of the highest filled and the lowest empty state are means over any states that are degenerate with them. Those within 0.3 eV can differ, since a flatter band nearby can outweigh that state.", "The values leave out spin–orbit coupling.", "The remaining notes are on the crystal's structure and ground state.", "Nearly all the compounds of Fr from which the hull is built are copies of like elements' compounds, so a missing competing phase is likelier than usual.", "The gap in r²SCAN is typically 20 to 30% too narrow, by our tests."], "caution": "Some of these results are doubtful; see the notes after them.", "values": {"filled_shells": {"Cl 3p": {"electrons_per_atom": 1.4, "centre_eV": -7.02, "lower_mark_eV": -7.1, "upper_mark_eV": -5.5}, "O 2p": {"electrons_per_atom": 4.7, "centre_eV": -2.48, "lower_mark_eV": -7.1, "upper_mark_eV": -0.1}}, "shares_within_0.3_eV_of_the_valence_band_top_percent": {"O 2p": 99, "the rest": 1}, "shares_within_0.3_eV_of_the_conduction_band_bottom_percent": {"O 2p": 10, "the rest": 90}, "shares_of_the_highest_filled_state_percent": {"O 2p": 98, "the rest": 2}, "shares_of_the_lowest_empty_state_percent": {"O 2p": 9, "the rest": 91}}, "structure": {"cell": {"a": 10.172, "b": 6.022, "c": 8.039}, "sites": [["Fr", "4c", 0.1989, 0.25, 0.1533], ["Cl", "4c", 0.0351, 0.25, 0.7064], ["O", "4c", 0.1098, 0.25, 0.5536], ["O", "4c", 0.3954, 0.25, 0.8288], ["O", "8d", 0.0676, 0.0537, 0.8033]], "relaxed_in": "r²SCAN", "starting_structure": "a guess, made by putting other elements into another crystal's structure, with its cell estimated from like compounds, by learned potentials and a fit to DFT's volumes"}, "ground_state": {"method": "r²SCAN", "program": "our DFT code", "energy_above_hull_meV_per_atom": 20, "magnetic_order": "none"}, "notes_on_the_results": {"notes": ["The rest of the states lies in shells that aren't named, such as most elements' outer s, or in no orbital, as between the atoms. At the conduction-band bottom it is so large that the named shells are a poor description. Most metals' empty p shells aren't projected on, so their neighbours' counts and shares take in part of that weight.", "The remaining notes are on the crystal's structure and ground state.", "The crystal's relaxation moved far from the starting structure."]}, "run_times": {"this_property": ["Our DFT code, r²SCAN single point with density of states (24 atoms, 36 k-points, 378-point k-mesh for the density of states): 47 s on 16 vCPUs (Intel Xeon)."]}}